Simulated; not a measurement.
{"property": "segregation of a dopant, solute or vacancy to a planar fault", "host": "Ta", "host_structure": "bcc", "fault": "coherent twin boundary on (1 1 2)", "guest": "Cr on a site of Ta", "series": ["Guests on sites of Ta at the coherent twin boundary on (1 1 2) in bcc Ta"], "definition": "A segregation energy is that of the cell with the guest at a site, less that with it at the reference, 8.8 Å from the fault's middle. A negative one means that the fault binds the guest. The crystal is mirrored across the boundary. As the clean fault relaxed, its two sides moved 0.5 Å sideways from the ideal structure's.", "method": "r²SCAN, with plane waves and PAW, in a fixed periodic cell of 156 sites, in which the faults lie 18 Å apart and the guest 9.3 Å from its images. The learned potential PET-MAD, which knows no charge, relaxed 15 starts, with the guest or its neighbours pushed off each site. r²SCAN relaxed every atom, from each ideal site, keeping each start's symmetry, with each grain's centre held sideways. The plane waves faded out smoothly about a cutoff of 480 eV, with Gaussian smearing of 0.2 eV, and energies are taken to zero width. It was relaxed on 4×4×1 k-points, and its energy is on 7×6×2 (generalised). The DFT code's search for lower electronic states ran on each final structure, on the coarser mesh, and included magnetic ones. PBEsol and RPBE repeated the main sites as single points on r²SCAN's structures, at 390 and 390 eV. The structures were scaled by 0.993 for PBEsol and 1.010 for RPBE, which brings the pure host to that functional's own volume. There is no spin–orbit coupling, and no vibration or temperature. Neighbours are listed out to 3.49 Å, or to 1.22 times the nearest one's distance if that is more. The ideal sites, and any forms of the potential's, were relaxed both from a moment of 3.5 μB on the guest and from none.", "known_errors": "These segregation energies haven't been checked against measurements. Wider or longer cells, or denser k-meshes, moved the energies of ten substitutional solutes in nonmagnetic elemental metals by 0.005 eV (5%) on average, and at most by 0.02. Larger cells weren't tried in compounds. A search with three times the starts and no symmetry changed one of 13 cases drawn at random, none of them an interstitial, by over 0.01 eV. That was Ni in TiN, by 0.06, which can leave its site in several directions. A metal's expansion is an estimate, corrected by the finer mesh's stress and a guessed stiffness, and can differ by 0.05 Å from its relaxed structure's.", "doubts": ["Some of these results are doubtful; see the notes after them."], "segregation_energy_on_the_site_nearest_the_fault's_middle_eV": {"r2SCAN": 0.01, "PBEsol": 0.089, "RPBE": 0.066}, "sites": [{"height_ang": -0.67, "segregation_energy_eV": {"r2SCAN": 0.01, "PBEsol": 0.089, "RPBE": 0.066}, "r2SCAN": {"without_the_guest": {"neighbours_ang": "1 Ta at 2.810, 2 Ta at 2.856, 2 Ta at 2.862, 1 Ta at 2.909, 4 Ta at 3.054, 1 Ta at 3.258, 2 Ta at 3.385", "bader_charge_e": 0.02}, "neighbours_ang": "1 Ta at 2.786, 1 Ta at 2.800, 3 Ta at 2.806, 1 Ta at 2.843, 4 Ta at 3.060, 1 Ta at 3.213, 2 Ta at 3.380", "move_off_the_site_ang": 0.05, "bader_charge_e": -0.02, "moment_muB": 2.63, "segregation_on_the_coarser_mesh_eV": 0.018}}, {"height_ang": -2.08, "segregation_energy_eV": {"RPBE": -0.09}, "r2SCAN": {"without_the_guest": {"neighbours_ang": "1 Ta at 2.810, 1 Ta at 2.824, 2 Ta at 2.843, 2 Ta at 2.856, 2 Ta at 2.862, 1 Ta at 3.281, 2 Ta at 3.289, 2 Ta at 3.385", "bader_charge_e": -0.04}, "neighbours_ang": "1 Ta at 2.760, 1 Ta at 2.773, 2 Ta at 2.792, 2 Ta at 2.819, 2 Ta at 2.832, 1 Ta at 3.247, 2 Ta at 3.280, 2 Ta at 3.391", "move_off_the_site_ang": 0.03, "bader_charge_e": -0.13, "moment_muB": 2.07, "segregation_on_the_coarser_mesh_eV": 0.02}}, {"height_ang": -3.38, "segregation_energy_eV": {"r2SCAN": 0.048}, "r2SCAN": {"without_the_guest": {"neighbours_ang": "2 Ta at 2.843, 3 Ta at 2.862, 2 Ta at 2.868, 1 Ta at 2.909, 1 Ta at 3.258, 2 Ta at 3.289, 2 Ta at 3.301, 1 Ta at 3.318", "bader_charge_e": 0.02}, "neighbours_ang": "2 Ta at 2.814, 1 Ta at 2.820, 2 Ta at 2.833, 2 Ta at 2.843, 1 Ta at 2.874, 1 Ta at 3.245, 2 Ta at 3.279, 2 Ta at 3.304, 1 Ta at 3.312", "move_off_the_site_ang": 0.0, "bader_charge_e": -0.05, "moment_muB": 2.42, "segregation_on_the_coarser_mesh_eV": 0.053}}, {"height_ang": -7.44, "r2SCAN": {"without_the_guest": {"neighbours_ang": "7 Ta at 2.862, 1 Ta at 2.866, 3 Ta at 3.302, 3 Ta at 3.309", "bader_charge_e": 0.0}, "neighbours_ang": "2 Ta at 2.829, 6 Ta at 2.835, 1 Ta at 3.293, 3 Ta at 3.305, 2 Ta at 3.311", "move_off_the_site_ang": 0.0, "bader_charge_e": -0.07, "moment_muB": 2.49, "segregation_on_the_coarser_mesh_eV": -0.013}}, {"height_ang": -8.79, "role": "the reference", "stands_at_eV": 0.0, "r2SCAN": {"without_the_guest": {"neighbours_ang": "8 Ta at 2.862, 6 Ta at 3.307", "bader_charge_e": 0.0}, "neighbours_ang": "2 Ta at 2.828, 6 Ta at 2.834, 2 Ta at 3.294, 4 Ta at 3.310", "move_off_the_site_ang": 0.0, "bader_charge_e": -0.07, "moment_muB": 2.46}}], "relaxation_volume_at_the_reference_from_the_cell's_pressure_r2SCAN_ang3": -4.2, "clean_fault_r2SCAN": {"energy_mJ_per_m2": 255, "expansion_along_the_normal_ang": 0.04, "volume_for_each_site_ang3": 18.09}, "perfect_crystal_r2SCAN": {"space_group": "Im-3m (229)", "unstrained_cell_to_which_the_indices_refer": {"a_ang": 3.305, "b_ang": 3.305, "c_ang": 3.305, "alpha": 90.0, "beta": 90.0, "gamma": 90.0}, "bulk_modulus_at_fixed_shape_and_sites_GPa": 200}, "structures_r2SCAN": {"about": "The atoms are those nearest the guest, in Å from it, with z along the fault's normal.", "cell_ang": [[0.0, -9.348, 0.0], [8.587, 4.674, 0.0], [0.0, 0.0, 35.15]], "at_a_height_of_-0.67_ang": ["Cr 0.000 0.000 0.000", "Ta -0.566 0.000 2.728", "Ta 2.800 0.000 0.055", "Ta -2.805 0.000 0.048", "Ta 0.844 -2.316 -1.343", "Ta 0.844 2.316 -1.343", "Ta -1.059 0.000 -2.639", "Ta 1.428 -2.322 1.386", "Ta 1.428 2.322 1.386", "Ta -1.434 2.328 1.379", "Ta -1.434 -2.328 1.379", "Ta 1.810 0.000 -2.655", "Ta -2.012 2.353 -1.355", "Ta -2.012 -2.353 -1.355", "Ta 2.296 0.000 2.817", "Ta -3.431 0.000 2.778", "Ta 3.707 -2.327 -1.339", "Ta 3.707 2.327 -1.339", "Ta -0.092 -2.336 -4.001", "Ta -0.092 2.336 -4.001", "Ta 0.002 4.674 0.053", "Ta 0.372 -2.327 4.082", "Ta 0.372 2.327 4.082", "Ta -3.917 0.000 -2.647", "Ta -4.292 -2.338 1.395"], "at_the_reference": ["Cr 0.000 0.000 0.000", "Ta 0.952 0.000 2.663", "Ta -0.952 0.000 -2.663", "Ta 0.940 -2.316 -1.333", "Ta -0.940 2.316 1.333", "Ta 0.940 2.316 -1.333", "Ta -0.940 -2.316 1.333", "Ta 2.836 0.000 0.000", "Ta -2.836 0.000 0.000", "Ta 1.898 0.000 -2.692", "Ta -1.898 0.000 2.692", "Ta 1.917 -2.340 1.344", "Ta -1.917 2.340 -1.344", "Ta 1.917 2.340 1.344", "Ta -1.917 -2.340 -1.344", "Ta 0.004 -2.335 4.030", "Ta -0.004 -2.335 -4.030", "Ta 0.004 2.335 4.030", "Ta -0.004 2.335 -4.030", "Ta -3.807 2.338 1.341", "Ta 3.807 -2.338 -1.341", "Ta -3.807 -2.338 1.341", "Ta 3.807 2.338 -1.341", "Ta 3.818 0.000 2.686", "Ta -3.818 0.000 -2.686", "Ta 0.000 -4.674 0.000"]}, "notes_on_the_results": {"doubts": ["The two farthest sites differ by 0.015 eV, or 31% of the largest energy near the fault, so the reference is that uncertain.", "In PBEsol the largest moments at the main sites are 0, 0 and 0 μB, unlike r²SCAN's, so its energies are of another magnetic state.", "In RPBE the largest moments at the main sites are 1.08, 1.74 and 0 μB, unlike r²SCAN's, so its energies are of another magnetic state."]}, "run_times": ["r²SCAN relaxation of the perfect crystal, in the DFT code (1 atoms): 18 s on 8 vCPUs (AMD EPYC).", "a search of a boundary's structures on the learned potential PET-MAD (26 atoms): 58 s on 16 vCPUs (AMD EPYC).", "r²SCAN relaxation of a fault, with single points of it and of the perfect crystal, in the DFT code, in which at least one calculation stopped for want of memory (26 atoms): 2,275 s on 16 vCPUs (AMD EPYC).", "a search of a guest's sites and forms on the learned potential PET-MAD (156 atoms): 56 s on 16 vCPUs (AMD EPYC).", "r²SCAN runs of the wide cell without a guest, in the DFT code, 2 runs (156 atoms): 394 to 1,662 s each on 16 vCPUs (AMD EPYC).", "r²SCAN relaxation and single point of a guest at one site, in the DFT code (156 atoms): 10,446 s on 32 vCPUs (Intel Xeon).", "r²SCAN relaxation and single point of a guest at one site, in the DFT code, 4 runs (156 atoms): 179 to 201 s each on one H100.", "PBEsol search for the perfect crystal's volume, in the DFT code (1 atoms): 7 s on 8 vCPUs (AMD EPYC).", "PBEsol single points on r²SCAN's structures, in the DFT code, 3 runs (156 atoms): 63 to 106 s each on one H100.", "RPBE search for the perfect crystal's volume, in the DFT code (1 atoms): 6 s on 8 vCPUs (AMD EPYC).", "RPBE single points on r²SCAN's structures, in the DFT code, 3 runs (156 atoms): 72 to 99 s each on one H100."]}